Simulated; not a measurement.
{"property": "segregation of a dopant, solute or vacancy to a planar fault", "host": "InN", "host_structure": "wurtzite", "fault": "I1 stacking fault on (0 0 0 1)", "guest": "As on a site of N, neutral", "series": ["Guests on sites of N at the I1 stacking fault on (0 0 0 1) in wurtzite InN"], "definition": "A segregation energy is that of the cell with the guest at a site, less that with it at the reference, 12.5 Å from the fault's middle. A negative one means that the fault binds the guest. The record is for this charge alone, which needn't be the stable one.", "method": "r²SCAN, with plane waves and PAW, in a fixed periodic cell of 216 sites, in which the faults lie 26 Å apart and the guest 12.3 Å from its images. The learned potential PET-MAD, which knows no charge, relaxed 24 starts, with the guest or its neighbours pushed off each site. r²SCAN relaxed every atom, from each ideal site, shaken and without symmetry. The plane waves faded out smoothly about a cutoff of 510 eV, with Gaussian smearing of 0.01 eV, and energies are taken to zero width. The k-mesh was 2×2×1, shifted off Γ. The DFT code's search for lower electronic states ran on each final structure, and included magnetic ones. HSE06 and PBEsol repeated the main sites as single points on r²SCAN's structures, at 480 and 480 eV. The structures were scaled by 0.998 for PBEsol, which brings the pure host to that functional's own volume. There is no spin–orbit coupling, and no vibration or temperature. Neighbours are listed out to 2.64 Å, or to 1.22 times the nearest one's distance if that is more.", "known_errors": "No segregation energy has been checked against a measurement. Wider or longer cells moved ten guests' energies by 0.003 eV (3%) on average, and at most by 0.019. A search with about three times the starts, and harder shakes, changed one of 32 cases drawn at random by over 0.01 eV: an interstitial H, by 0.08. None of those guests had a lone pair.", "segregation_energy_on_the_site_nearest_the_fault's_middle_eV": {"r2SCAN": -0.086, "HSE06": -0.098, "PBEsol": -0.074}, "agreement": "The methods agree on the sign. They span 0.024, or 28% of their mean size.", "sites": [{"height_ang": 1.09, "segregation_energy_eV": {"r2SCAN": -0.086, "HSE06": -0.098, "PBEsol": -0.074}, "r2SCAN": {"without_the_guest": {"stacking": "cubic", "neighbours_ang": "3 In at 2.164, 1 In at 2.176", "bader_charge_e": -1.54}, "neighbours_ang": "3 In at 2.493, 1 In at 2.508", "move_off_the_site_ang": 0.05, "bader_charge_e": -1.0, "gap_on_a_mesh_that_misses_the_band_edges_eV": 1.04}}, {"height_ang": -1.78, "segregation_energy_eV": {"r2SCAN": -0.066, "HSE06": -0.071, "PBEsol": -0.055}, "r2SCAN": {"without_the_guest": {"stacking": "hexagonal", "neighbours_ang": "3 In at 2.163, 1 In at 2.169", "bader_charge_e": -1.54}, "neighbours_ang": "3 In at 2.490, 1 In at 2.511", "move_off_the_site_ang": 0.01, "bader_charge_e": -1.0, "gap_on_a_mesh_that_misses_the_band_edges_eV": 1.0}}, {"height_ang": 3.95, "segregation_energy_eV": {"r2SCAN": 0.01}, "r2SCAN": {"without_the_guest": {"stacking": "hexagonal", "neighbours_ang": "3 In at 2.162, 1 In at 2.170", "bader_charge_e": -1.55}, "neighbours_ang": "3 In at 2.490, 1 In at 2.502", "move_off_the_site_ang": 0.02, "bader_charge_e": -1.01, "gap_on_a_mesh_that_misses_the_band_edges_eV": 1.06}}, {"height_ang": -4.65, "segregation_energy_eV": {"r2SCAN": 0.001}, "r2SCAN": {"without_the_guest": {"stacking": "hexagonal", "neighbours_ang": "3 In at 2.162, 1 In at 2.170", "bader_charge_e": -1.55}, "neighbours_ang": "3 In at 2.490, 1 In at 2.507", "move_off_the_site_ang": 0.04, "bader_charge_e": -1.01, "gap_on_a_mesh_that_misses_the_band_edges_eV": 0.99}}, {"height_ang": -10.37, "segregation_energy_eV": {"r2SCAN": 0.0}, "r2SCAN": {"without_the_guest": {"stacking": "hexagonal", "neighbours_ang": "3 In at 2.162, 1 In at 2.170", "bader_charge_e": -1.55}, "neighbours_ang": "3 In at 2.491, 1 In at 2.508", "move_off_the_site_ang": 0.03, "bader_charge_e": -1.01, "gap_on_a_mesh_that_misses_the_band_edges_eV": 1.01}}, {"height_ang": 12.54, "role": "the reference", "stands_at_eV": 0.0, "r2SCAN": {"without_the_guest": {"stacking": "hexagonal", "neighbours_ang": "3 In at 2.162, 1 In at 2.170", "bader_charge_e": -1.55}, "neighbours_ang": "3 In at 2.491, 1 In at 2.508", "move_off_the_site_ang": 0.03, "bader_charge_e": -1.01, "gap_on_a_mesh_that_misses_the_band_edges_eV": 1.02}}], "change_in_the_fault's_energy_for_each_percent_of_those_sites_mJ_per_m2": {"about": "It's an estimate for dilute guests spread at random, with no segregation. One part sums the energies on the 4 atomic planes of N nearest the fault, and is uncertain by about 0.3, from the reference alone. The other is from the clean fault's energies in the DFT code under biaxial strains of ±2%, as each per cent changes the lattice by +0.202%, taken as alike along all axes.", "r2SCAN": -0.9, "its_parts": {"from_the_sites": -2.1, "from_the_lattice": 1.2}}, "relaxation_volume_at_the_reference_from_the_cell's_pressure_r2SCAN_ang3": 18.9, "clean_fault_r2SCAN": {"energy_mJ_per_m2": 40.8, "expansion_along_the_normal_ang": 0.02, "volume_for_each_site_ang3": 15.6}, "perfect_crystal_r2SCAN": {"space_group": "P6_3mc (186)", "unstrained_cell_to_which_the_indices_refer": {"a_ang": 3.548, "b_ang": 3.548, "c_ang": 5.722, "alpha": 90.0, "beta": 90.0, "gamma": 120.0}, "bulk_modulus_at_fixed_shape_and_sites_GPa": 140, "unstrained_gap_eV": 0.08}, "structures_r2SCAN": {"about": "The atoms are those nearest the guest, in Å from it, with z along the fault's normal.", "cell_ang": [[10.643, -6.145, 0.0], [0.0, 12.289, 0.0], [-1.774, 1.024, 25.769]], "at_a_height_of_1.09_ang": ["As 0.000 0.000 0.000", "In 2.030 1.172 0.848", "In -0.001 -2.344 0.848", "In -2.030 1.171 0.847", "In -0.001 0.000 -2.508", "In -0.001 0.000 3.547", "N 1.830 -1.057 -2.924", "N -1.831 -1.057 -2.924", "N 0.000 2.114 -2.924", "N 1.825 3.155 0.046", "N 3.645 0.003 0.046", "N 1.819 -3.158 0.046", "N -1.826 3.154 0.046", "N -1.820 -3.159 0.046", "N -3.646 0.003 0.046", "N -0.001 -2.105 2.996", "N 1.822 1.052 2.996", "N -1.823 1.052 2.996"], "at_the_reference": ["As 0.000 0.000 0.000", "In 2.029 1.172 0.845", "In -2.030 1.171 0.844", "In -0.001 -2.343 0.844", "In 0.000 0.000 -2.508", "In -0.001 0.000 3.538", "N -0.001 -2.109 -2.939", "N 1.826 1.054 -2.939", "N -1.827 1.054 -2.939", "N 1.832 3.149 0.033", "N 3.643 0.012 0.033", "N 1.811 -3.161 0.033", "N -1.832 3.149 0.033", "N -1.812 -3.161 0.033", "N -3.644 0.012 0.033", "N -1.823 1.052 2.988", "N 1.822 1.052 2.989", "N -0.001 -2.104 2.989"]}, "run_times": ["r²SCAN relaxation of the perfect crystal, in the DFT code (4 atoms): 14 s on 8 vCPUs (AMD EPYC).", "r²SCAN relaxation of a fault, with single points of it and of the perfect crystal, in the DFT code (18 atoms): 140 s on 16 vCPUs (Intel Xeon).", "a search of a guest's sites and forms on the learned potential PET-MAD (216 atoms): 170 s on 16 vCPUs (AMD EPYC).", "r²SCAN runs of the wide cell without a guest, in the DFT code, 2 runs (216 atoms): 23 to 761 s each on 16 vCPUs (AMD EPYC, Intel Xeon).", "r²SCAN relaxation and single point of a guest at one site, in the DFT code, 6 runs (216 atoms): 624 to 2,875 s each on 16 vCPUs (AMD EPYC, Intel Xeon).", "HSE06 single points on r²SCAN's structures, in the DFT code (216 atoms): 99 s on one H100.", "PBEsol search for the perfect crystal's volume, in the DFT code (4 atoms): 5 s on 8 vCPUs (AMD EPYC).", "PBEsol single points on r²SCAN's structures, in the DFT code, 3 runs (216 atoms): 569 to 596 s each on 16 vCPUs (AMD EPYC, AMD EPYC 9755, Intel Xeon 6975P-C)."]}